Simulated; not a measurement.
{"formula": "Y2(CO3)3", "space_group": "I2_13", "property": "surface energy and band edges", "of": {"face": "(2 1 1)", "terminations": ["O, with Y at 0.20 Å beneath it as cut", "O, with O at 0.46 Å and YCO2 at 0.88 Å beneath it as cut"]}, "method": {"name": "r²SCAN on a slab", "program": "dft"}, "notes": ["The cut breaks 12.8 Y–O (2.35 to 2.55 Å) bonds per nm², for the two new faces together.", "The slab's two sides differ, so its energy and stress are their means, and any pair of numbers is in the order of the terminations.", "The slab is bare and stoichiometric. A learned potential (PET-OMat) chose its cut.", "The remaining notes are on the crystal's structure and ground state.", "The gap in r²SCAN is typically 20 to 30% too narrow, by our tests."], "caution": "Some of these results are doubtful; see the notes after them.", "values": {"mean_surface_energy_J_per_m2": null, "ionisation_energy_eV": null, "electron_affinity_eV": null}, "structure": {"cell": {"a": 9.12}, "sites": [["Y", "8a", 0.0281, 0.0281, 0.0281], ["C", "12b", 0.3371, 0, 0.25], ["O", "12b", 0.4778, 0, 0.25], ["O", "24c", 0.0032, 0.3723, 0.2694]], "relaxed_in": "r²SCAN", "starting_structure": "a guess, made by putting other elements into another crystal's structure, and relaxing or resizing it with learned potentials", "slab": {"atoms": 140, "thickness_A": 18.6, "surface_cell": {"a": 7.9, "b": 12.9, "gamma": 90.0}}}, "ground_state": {"method": "r²SCAN", "program": "dft", "energy_above_hull_meV_per_atom": 0, "magnetic_order": "none"}, "notes_on_the_results": {"notes": ["As cut, the slab has an electric field inside, from a polar cut or from charge that passes between its sides, and it wasn't relaxed. Another termination of this face needn't have one. Such a field tilts a slab's levels, and makes its energy depend on its thickness. So its figures are unreliable, and none is given as a value."], "on_the_method": {"known_error": "None applies, since it gives no value."}}, "run_times": {"this_property": ["The learned potential PET-OMat, first guess at the structure, which DFT may not use (28 atoms): 9 s on 4 vCPUs (AMD EPYC).", "The learned potential PET-OMat, screening and relaxations of candidate slabs, 5 runs: from 2.5 min to 9.9 min (both of those: at most 128 atoms, 1 face) on 16 vCPUs, summing to 32 min.", "r²SCAN single point, 17 runs: from 11 s (28 atoms, 42 k-points) to 7.5 min (168 atoms, 28 k-points, cell with vacuum) on 16 vCPUs (AMD EPYC), summing to 37 min.", "r²SCAN single point, 2 runs (28 atoms): 13 s (54 k-points) and 15 s (40 k-points) on 4 vCPUs (Intel Xeon).", "r²SCAN relaxation in a fixed cell, 4 runs (cell with vacuum): from 40 s (112 atoms, 4 k-points, 6 steps) to 4.9 min (168 atoms, 6 k-points, 12 steps) on 16 vCPUs (AMD EPYC), summing to 9.4 min.", "r²SCAN single point with band energies, 2 runs (168 atoms, cell with vacuum): 1.7 min (4 k-points, bands at 6 k-points) and 4.9 min (6 k-points, bands at 17 k-points) on 16 vCPUs (AMD EPYC).", "r²SCAN single point with band energies (28 atoms, 3×3×3 k-mesh, bands at 1 k-point): 9 s on 4 vCPUs (Intel Xeon).", "HSE06 single point with band energies (28 atoms, 3×3×3 k-mesh, bands at 3 k-points): 23 s on 16 vCPUs (AMD EPYC).", "HSE06 single point (112 atoms, 1 k-point, cell with vacuum): 59 s on 16 vCPUs (AMD EPYC).", "Together these used 23 vCPU-hours.", "These runs were for 4 cuts of its faces together."]}}